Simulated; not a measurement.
{"formula": "FrSrSb", "space_group": "P4/nmm", "property": "Bader charges", "method": {"name": "r²SCAN+rVV10, with Bader's analysis of the density", "program": "our DFT code", "known_error": "In our tests on over 100 crystals, our DFT code's and VASP's mean charges of an element differed by 0.01 e in the median, and by about 0.3 e at most, in perchlorates, where our DFT code's match a calculation with all the electrons."}, "notes": ["A Bader charge is not an oxidation state: in a salt it's usually smaller, and in an alloy it also counts how the atoms share the space.", "Our own script averages the atoms' charges, and gives any maximum of the density on a bond between two like atoms of a non-metal or metalloid to those atoms.", "The values leave out spin–orbit coupling.", "The remaining notes are on the crystal's structure and ground state.", "Nearly all the compounds of Fr from which the hull is built are copies of like elements' compounds, so a missing competing phase is likelier than usual.", "The gap in r²SCAN+rVV10 is typically 20 to 30% too narrow, by our tests."], "values": {"mean_charges_e": {"Fr": 0.67, "Sr": 1.35, "Sb": -2.02}, "mean_basin_volumes_Å3": {"Fr": 51.3, "Sr": 23.4, "Sb": 67.9}}, "structure": {"origin_choice": 2, "cell": {"a": 5.688, "c": 8.901}, "sites": [["Fr", "2c", 0.25, 0.25, 0.3705], ["Sr", "2a", 0.75, 0.25, 0], ["Sb", "2c", 0.25, 0.25, 0.8077]], "relaxed_in": "r²SCAN+rVV10", "starting_structure": "a guess, made by putting other elements into another crystal's structure, with its cell estimated from like compounds, by learned potentials and a fit to DFT's volumes"}, "ground_state": {"method": "r²SCAN+rVV10", "program": "our DFT code", "energy_above_hull_meV_per_atom": 0, "magnetic_order": "none"}, "run_times": {"this_property": ["Our DFT code, r²SCAN+rVV10 single point with Bader charges (6 atoms, 150 k-points): 29 s on 4 vCPUs (Intel Xeon)."]}}